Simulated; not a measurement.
{"series": "S in conducting carbides, between the sites", "what_changes": "the host", "about": "These values are gathered from the members' own records, and the series may have further members that aren't given here. A pair of members is compared in the methods that have both. The methods disagree on it if two put it in opposite orders, each by more than any stated margin, and it's otherwise too close to tell if one is within that margin. Signs are counted likewise. A percentage is null where the mean size is within the margin. Agreement between methods doesn't show that they're right.", "quantities": [{"quantity": "the static solution energy from the guest's element, in eV", "methods_and_checks": ["The guest's element is taken as S₂ gas, which is not its standard state. Calculated in VASP, in an ideal crystal, at r²SCAN's structures, which began from learned potentials' searches. The other methods are single points. We found no sound measurement for this sort of guest and host, so these values are unchecked."], "members": [{"member": "TiC", "note": "In its lowest form the guest has taken a host atom's site, and pushed that atom out. In the lowest interstitial at least one of the host's atoms has left its own site, which may take a high barrier. The values assume that such an atom stays near, though it may go off altogether and leave the guest with a vacancy. By the quicker settings, the guest in the undisturbed crystal lies about 3.9 eV higher, and would have a higher solution energy, a stronger binding to vacancies and perhaps a lower barrier, by up to that much. Its own record lists a doubt.", "r²SCAN": 2.46, "r²SCAN+rVV10": 2.34, "PBEsol": 1.91, "RPBE": 2.56}, {"member": "Ti₂AlC", "r²SCAN": -0.64, "r²SCAN+rVV10": -0.82, "PBEsol": -0.88, "RPBE": -0.24}, {"member": "Mo₂C", "note": "In its lowest form the guest has taken a host atom's site, and pushed that atom out. This crystal has empty places, and in the lowest interstitial at least one of its atoms has left its own site, which may take a high barrier. The values assume that such an atom stays near, though it may go off altogether and leave the guest with a vacancy. By the quicker settings, the guest in the undisturbed crystal lies about 0.4 eV higher, and would have a higher solution energy, a stronger binding to vacancies and perhaps a lower barrier, by up to that much. Its own record lists a doubt.", "r²SCAN": 2.35, "r²SCAN+rVV10": 2.2, "PBEsol": 1.99, "RPBE": 2.64}, {"member": "TaC", "note": "In its lowest form the guest has taken a host atom's site, and pushed that atom out. Its own record lists a doubt.", "r²SCAN": 6.37, "r²SCAN+rVV10": 6.25, "PBEsol": 6.23, "RPBE": 6.56}, {"member": "WC", "note": "In its lowest form the guest has taken a host atom's site, and pushed that atom out.", "r²SCAN": 5.35, "r²SCAN+rVV10": 5.18, "PBEsol": 4.9, "RPBE": 5.44}], "agreement": {"margin": 0.03, "all methods": {"on_each_member's_sign": {"agree": 5, "disagree": 0}, "on_each_pair's_order": {"agree": 9, "disagree": 1}}, "r²SCAN+rVV10 against r²SCAN": {"on_each_member's_sign": {"agree": 5, "disagree": 0}, "on_each_pair's_order": {"agree": 10, "disagree": 0}, "mean_difference": -0.148, "mean_absolute_difference_as_percent_of_the_mean_size": 4.3, "mean_absolute_difference_in_changes_between_members_as_percent_of_their_mean_size": 1.0}, "PBEsol against r²SCAN": {"on_each_member's_sign": {"agree": 5, "disagree": 0}, "on_each_pair's_order": {"agree": 9, "disagree": 1}, "mean_difference": -0.348, "mean_absolute_difference_as_percent_of_the_mean_size": 10.1, "mean_absolute_difference_in_changes_between_members_as_percent_of_their_mean_size": 6.1}, "RPBE against r²SCAN": {"on_each_member's_sign": {"agree": 5, "disagree": 0}, "on_each_pair's_order": {"agree": 9, "disagree": 1}, "mean_difference": 0.214, "mean_absolute_difference_as_percent_of_the_mean_size": 6.2, "mean_absolute_difference_in_changes_between_members_as_percent_of_their_mean_size": 4.8}}}, {"quantity": "the static migration barrier in the easiest direction, in eV", "methods_and_checks": ["Calculated in VASP, in an ideal crystal, at r²SCAN's structures, which began from learned potentials' searches. The other methods are single points. We found no sound measurement for this sort of guest and host, so these values are unchecked."], "members": [{"member": "TiC", "note": "In its lowest form the guest has taken a host atom's site, and pushed that atom out. In the lowest interstitial at least one of the host's atoms has left its own site, which may take a high barrier. The values assume that such an atom stays near, though it may go off altogether and leave the guest with a vacancy. By the quicker settings, the guest in the undisturbed crystal lies about 3.9 eV higher, and would have a higher solution energy, a stronger binding to vacancies and perhaps a lower barrier, by up to that much. With vacancies in equilibrium, r²SCAN has at most about 10^-24 of the guests as interstitials at 400 °C. Its own record lists a doubt.", "r²SCAN": 5.6, "r²SCAN+rVV10": 5.63, "PBEsol": 5.74, "RPBE": 5.36}, {"member": "Ti₂AlC", "note": "With vacancies in equilibrium, r²SCAN has at most about 10^-6 of the guests as interstitials at 400 °C. Its own record lists a doubt.", "r²SCAN": 0.31, "r²SCAN+rVV10": 0.28, "PBEsol": 0.23, "RPBE": 0.31}, {"member": "Mo₂C", "note": "In its lowest form the guest has taken a host atom's site, and pushed that atom out. This crystal has empty places, and in the lowest interstitial at least one of its atoms has left its own site, which may take a high barrier. The values assume that such an atom stays near, though it may go off altogether and leave the guest with a vacancy. By the quicker settings, the guest in the undisturbed crystal lies about 0.4 eV higher, and would have a higher solution energy, a stronger binding to vacancies and perhaps a lower barrier, by up to that much. With vacancies in equilibrium, r²SCAN has at most about 10^-7 of the guests as interstitials at 400 °C. Its own record lists a doubt.", "r²SCAN": 1.19, "r²SCAN+rVV10": 1.18, "PBEsol": 1.29, "RPBE": 1.22}, {"member": "TaC", "note": "In its lowest form the guest has taken a host atom's site, and pushed that atom out. With vacancies in equilibrium, r²SCAN has at most about 10^-39 of the guests as interstitials at 400 °C. Its own record lists a doubt.", "r²SCAN": 3.06, "r²SCAN+rVV10": 3.05, "PBEsol": 2.74, "RPBE": 2.78}, {"member": "WC", "note": "In its lowest form the guest has taken a host atom's site, and pushed that atom out. With vacancies in equilibrium, r²SCAN has at most about 10^-38 of the guests as interstitials at 400 °C. Its own record lists a doubt.", "r²SCAN": 4.26, "r²SCAN+rVV10": 4.24, "PBEsol": 3.93, "RPBE": 4.02}], "agreement": {"margin": 0.03, "all methods": {"on_each_member's_sign": {"agree": 5, "disagree": 0}, "on_each_pair's_order": {"agree": 10, "disagree": 0}}, "r²SCAN+rVV10 against r²SCAN": {"on_each_member's_sign": {"agree": 5, "disagree": 0}, "on_each_pair's_order": {"agree": 10, "disagree": 0}, "mean_difference": -0.008, "mean_absolute_difference_as_percent_of_the_mean_size": 0.7, "mean_absolute_difference_in_changes_between_members_as_percent_of_their_mean_size": 1.0}, "PBEsol against r²SCAN": {"on_each_member's_sign": {"agree": 5, "disagree": 0}, "on_each_pair's_order": {"agree": 10, "disagree": 0}, "mean_difference": -0.098, "mean_absolute_difference_as_percent_of_the_mean_size": 6.7, "mean_absolute_difference_in_changes_between_members_as_percent_of_their_mean_size": 10.0}, "RPBE against r²SCAN": {"on_each_member's_sign": {"agree": 5, "disagree": 0}, "on_each_pair's_order": {"agree": 10, "disagree": 0}, "mean_difference": -0.146, "mean_absolute_difference_as_percent_of_the_mean_size": 5.5, "mean_absolute_difference_in_changes_between_members_as_percent_of_their_mean_size": 6.3}}}, {"quantity": "log₁₀ of a lone interstitial's diffusivity in m²/s, in the fastest direction at 400 °C, by transition-state theory with the guest's own vibrations", "methods_and_checks": ["Calculated in VASP, in an ideal crystal, at r²SCAN's structures, which began from learned potentials' searches. The other methods are single points. We found no sound measurement for this sort of guest and host, so these values are unchecked."], "members": [{"member": "TiC", "note": "In its lowest form the guest has taken a host atom's site, and pushed that atom out. In the lowest interstitial at least one of the host's atoms has left its own site, which may take a high barrier. The values assume that such an atom stays near, though it may go off altogether and leave the guest with a vacancy. By the quicker settings, the guest in the undisturbed crystal lies about 3.9 eV higher, and would have a higher solution energy, a stronger binding to vacancies and perhaps a lower barrier, by up to that much. With vacancies in equilibrium, r²SCAN has at most about 10^-24 of the guests as interstitials at 400 °C. Its own record lists a doubt.", "r²SCAN": -49.5, "r²SCAN+rVV10": -49.7, "PBEsol": -50.3, "RPBE": -47.8}, {"member": "Ti₂AlC", "note": "With vacancies in equilibrium, r²SCAN has at most about 10^-6 of the guests as interstitials at 400 °C. Its own record lists a doubt.", "r²SCAN": -8.1, "r²SCAN+rVV10": -8.0, "PBEsol": -7.6, "RPBE": -8.1}, {"member": "Mo₂C", "note": "In its lowest form the guest has taken a host atom's site, and pushed that atom out. This crystal has empty places, and in the lowest interstitial at least one of its atoms has left its own site, which may take a high barrier. The values assume that such an atom stays near, though it may go off altogether and leave the guest with a vacancy. By the quicker settings, the guest in the undisturbed crystal lies about 0.4 eV higher, and would have a higher solution energy, a stronger binding to vacancies and perhaps a lower barrier, by up to that much. With vacancies in equilibrium, r²SCAN has at most about 10^-7 of the guests as interstitials at 400 °C. Its own record lists a doubt.", "r²SCAN": -15.6, "r²SCAN+rVV10": -15.5, "PBEsol": -16.3, "RPBE": -15.9}, {"member": "TaC", "note": "In its lowest form the guest has taken a host atom's site, and pushed that atom out. With vacancies in equilibrium, r²SCAN has at most about 10^-39 of the guests as interstitials at 400 °C. Its own record lists a doubt.", "r²SCAN": -30.2, "r²SCAN+rVV10": -30.1, "PBEsol": -27.8, "RPBE": -28.1}, {"member": "WC", "note": "In its lowest form the guest has taken a host atom's site, and pushed that atom out. With vacancies in equilibrium, r²SCAN has at most about 10^-38 of the guests as interstitials at 400 °C. Its own record lists a doubt.", "r²SCAN": -38.7, "r²SCAN+rVV10": -38.5, "PBEsol": -36.0, "RPBE": -36.8}], "agreement": {"margin": 0.3, "all methods": {"on_each_member's_sign": {"agree": 5, "disagree": 0}, "on_each_pair's_order": {"agree": 10, "disagree": 0}}, "r²SCAN+rVV10 against r²SCAN": {"on_each_member's_sign": {"agree": 5, "disagree": 0}, "on_each_pair's_order": {"agree": 10, "disagree": 0}, "mean_difference": 0.06, "mean_absolute_difference_as_percent_of_the_mean_size": 0.5, "mean_absolute_difference_in_changes_between_members_as_percent_of_their_mean_size": 0.8}, "PBEsol against r²SCAN": {"on_each_member's_sign": {"agree": 5, "disagree": 0}, "on_each_pair's_order": {"agree": 10, "disagree": 0}, "mean_difference": 0.82, "mean_absolute_difference_as_percent_of_the_mean_size": 5.0, "mean_absolute_difference_in_changes_between_members_as_percent_of_their_mean_size": 9.5}, "RPBE against r²SCAN": {"on_each_member's_sign": {"agree": 5, "disagree": 0}, "on_each_pair's_order": {"agree": 10, "disagree": 0}, "mean_difference": 1.08, "mean_absolute_difference_as_percent_of_the_mean_size": 4.2, "mean_absolute_difference_in_changes_between_members_as_percent_of_their_mean_size": 6.3}}}]}